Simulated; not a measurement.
{"series": "Thermal ALD from [RhCl(CO)2]2 and CH3OH", "what_changes": "the film or its face", "about": "These values are gathered from the members' own records, and the series may have further members that aren't given here. A pair of members is compared in the methods that have both. The methods disagree on it if two put it in opposite orders, each by more than any stated margin, and it's otherwise too close to tell if one is within that margin. Signs are counted likewise. A percentage is null where the mean size is within the margin. Agreement between methods doesn't show that they're right.", "quantities": [{"quantity": "the lowest temperature at which the film grows, limited or not, in K", "methods_and_checks": ["Our own mean-field simulations of thermal ALD on one face of the film, every 25 °C from 50 to 650 °C, with rate constants from plane-wave DFT: rev-vdW-DF2's structures and vibrations, and each functional's single points. Doses are 10 Pa of the precursor for 2 s and 100 Pa of each co-reactant for 10 s. optB88-vdW is close kin to rev-vdW-DF2, and RPBE has no dispersion, which can give a molecule a false barrier to landing. The model has only the film's own surface and buries free carbon only where a quantity says so, so it can miss the decomposition that ends a real window. It assumes that by-products never return, so that an uphill cycle can run, that a dose of Si or B limits itself, and that just one layer of a compound film can react in a cycle, and mixes freely. It also assumes that H and a co-reactant's own species don't crowd the precursor's, though in DFT's layers they do. Many windows rest on that, so a note gives rev-vdW-DF2's value with shared crowding where it differs. Each cycle has its own list of steps, whose choice can change a carbon-bearing precursor's growth hundreds of times, and decide whether there is any. A full layer can jam, since a step's products need their whole size in it, which can give a false lack of growth. Growth can be very sensitive to those sizes: making one residue 7% smaller cut one cycle's a hundredfold, and giving fragments that differ only in H their own sizes, in place of one, moved some onsets by over 200 K, in several functionals alike. Growth counts as the film's where it's near its composition, the precursor doesn't go on depositing with its residues, and no one foreign solid stays favoured, with over one atom a nm² of its foreign elements on the face, through all the doses (in unlimited growth, the precursor's) of the last cycle, or of most of the last ones where they swing. One usually is after some dose, so a real film may be impure. Growth doesn't count as self-limited where a longer dose of the precursor, or of a co-reactant with Al or Zn, was found to raise the deposit steeply, to several layers. All four functionals put every checked deposition from a halide, a carbonyl or RuO4 too far uphill, by about half of its enthalpy's mean size, so a lack of growth, or etching, may be false even where they agree. This model missed our pass mark against published processes (70% of each outcome right, and temperatures within 50 K, better than guessing their median and 75% in order). So did an earlier version, whose cases guided its changes. It ran at its own doses, on flat faces, and is fitted to no case, but wasn't built blind to any. Growth counted, self-limited or not, at any temperature that the paper tried, unless one foreign solid stayed favoured. The figures are rev-vdW-DF2's. Its new cases are too few for a pass. Of 6 processes that grew the metal, it grew it in 3, but all of those are just old cases with one more dose. In 6 that grew an oxide or a nitride, it grew no metal, but nothing else either. For 7 precursors, its temperatures of decomposition were a mean 219 K from the published ones (42% of the absolute temperature; +162 K with its sign), or 120 K (23%; +40 K) if their carbon can become graphite, against 85 K for guessing their median. Many of the published ones are only upper bounds, and one is disputed. On the old cases, which are no test of the changes, it grew the metal in 19 of the 24 that did (RPBE in 4, and rev-vdW-DF2 in 2 if every adsorbate crowds every other), and wrongly in 3 of the 11 that didn't. It was off by 78 K (16%; +58 K) in 18 lowest reported temperatures of growth, against 47 K for guessing, and by 267 K (50%; +255 K) in 8 of decomposition, or 126 K (24%; +37 K) with graphite, against 86 K. Temperatures outside 50 to 650 °C count as those ends, and without graphite 9 of the 15 precursors didn't decompose below 650 °C. Most of the processes that grew the metal burn the ligands of Ru, Rh or Ir, and none confirms the model's growth from a chloride, or of a silicide or an aluminide. The model also missed our pass mark on published processes for Co, Cu, Ni, Pt, W and four nitrides, with no silicide or aluminide among them. They were listed beforehand, but the model was then changed after runs on closely related cycles, and a few weren't calculated. In rev-vdW-DF2 it grew the metal in 13 of 15 that did (7 if every adsorbate crowds every other, and 4 in RPBE), though two of those were only a Cu precursor's own decomposition. The count stayed at 13 until more of nitrogen's steps were added, which made it 14, but that came after these results had been seen, so the gain is no test. It grew the metal in just 2 of 12 more that had been set aside as poorer tests. It grew a conducting nitride in 2 of 10 that did, and only from 450 °C. Of 28 that gave an oxide, another nitride or nothing, it wrongly grew the conductor in 11 (4 with that crowding), and nothing in 14. With O₂ or O₃ as the only co-reactant, all 12 processes of Co, Cu, Ni and W really gave oxides, but it gave the metal in 7. It was off by a mean 122 K (23% of the absolute temperature; +89 K with its sign) in 11 lowest reported temperatures of growth, most of all on the nitrides, against 79 K for guessing their median. In 11 temperatures of decomposition, many only bounds and none on Cu or Ni, it was off by 264 K (51%; +264 K), or 135 K (26%; +84 K) with graphite, against 66 K. Those figures count as 650 °C the 2 that didn't grow below that, and the 7 that didn't decompose (1 with graphite)."], "members": [{"member": "Rh(100)", "note": "The precursor's carbon has no sink in the model's main runs, so any that stays shuts the face, and limits the growth by assumption. A lack of deposition by the precursor alone, or a window's upper end, is therefore no sign that it's stable. In the other limit, if its carbon can also become graphite with no barrier, which may be too easy, the precursor alone first goes on depositing at 200 °C in rev-vdW-DF2. Only bare C atoms and chains become graphite, so any other fragments can jam the face, and delay that by over 100 K. RhCl3 (which is assumed to be as volatile as RhI3) leaves as fast as its vapour pressure in the model allows at 475 to 575 °C in rev-vdW-DF2; 550 to 650 °C in r²SCAN+rVV10; 525 to 650 °C in optB88-vdW. That rate is an upper bound, and the pressure can be several powers of ten off, so any etching, onset or end of growth there is unsure.", "rev-vdW-DF2": 473.0, "r²SCAN+rVV10": 523.0, "optB88-vdW": 473.0, "RPBE": 448.0}, {"member": "Rh(111)", "note": "The precursor's carbon has no sink in the model's main runs, so any that stays shuts the face, and limits the growth by assumption. A lack of deposition by the precursor alone, or a window's upper end, is therefore no sign that it's stable. In the other limit, if its carbon can also become graphite with no barrier, which may be too easy, the precursor alone first goes on depositing at 250 °C in rev-vdW-DF2. Only bare C atoms and chains become graphite, so any other fragments can jam the face, and delay that by over 100 K. RhCl3 (which is assumed to be as volatile as RhI3) leaves as fast as its vapour pressure in the model allows at 475 to 650 °C in rev-vdW-DF2; 550 to 650 °C in r²SCAN+rVV10; 525 to 650 °C in optB88-vdW. That rate is an upper bound, and the pressure can be several powers of ten off, so any etching, onset or end of growth there is unsure. At 250 °C in rev-vdW-DF2; 300 to 325 °C in r²SCAN+rVV10; 250 to 275 °C in optB88-vdW the face grows under a layer of RhCl3*, whose volatility is assumed and whose size is rough, so that growth may be false.", "rev-vdW-DF2": 523.0, "r²SCAN+rVV10": 573.0, "optB88-vdW": 523.0, "RPBE": 423.0}, {"member": "Rh(211)", "note": "In the model all sites are alike, and each fragment and top has the best place that was found, so on this face every site can act as the step's edge, and the terraces have no paths of their own. The precursor's carbon has no sink in the model's main runs, so any that stays shuts the face, and limits the growth by assumption. A lack of deposition by the precursor alone, or a window's upper end, is therefore no sign that it's stable. In the other limit, if its carbon can also become graphite with no barrier, which may be too easy, the precursor alone first goes on depositing at 175 °C in rev-vdW-DF2. Only bare C atoms and chains become graphite, so any other fragments can jam the face, and delay that by over 100 K. RhCl3 (which is assumed to be as volatile as RhI3) leaves as fast as its vapour pressure in the model allows at 475 to 575 °C in rev-vdW-DF2; 550 to 650 °C in r²SCAN+rVV10; 525 to 650 °C in optB88-vdW. That rate is an upper bound, and the pressure can be several powers of ten off, so any etching, onset or end of growth there is unsure. At 175 to 300 °C in rev-vdW-DF2; 225 to 300 °C in r²SCAN+rVV10; 200 to 300 °C in optB88-vdW; 150 to 350 °C in RPBE the face grows under a layer of RhCl3*, whose volatility is assumed and whose size is rough, so that growth may be false.", "rev-vdW-DF2": 448.0, "r²SCAN+rVV10": 498.0, "optB88-vdW": 473.0, "RPBE": 423.0}], "agreement": {"margin": 25.0, "all methods but RPBE": {"on_each_member's_sign": {"agree": 3, "disagree": 0}, "on_each_pair's_order": {"agree": 2, "disagree": 0, "too_close_to_tell": 1}}, "all methods": {"on_each_member's_sign": {"agree": 3, "disagree": 0}, "on_each_pair's_order": {"agree": 0, "disagree": 0, "too_close_to_tell": 3}}, "r²SCAN+rVV10 against rev-vdW-DF2": {"on_each_member's_sign": {"agree": 3, "disagree": 0}, "on_each_pair's_order": {"agree": 2, "disagree": 0, "too_close_to_tell": 1}, "mean_difference": 50.0, "mean_absolute_difference_as_percent_of_the_mean_size": 10.4, "mean_absolute_difference_in_changes_between_members_as_percent_of_their_mean_size": 0.0}, "optB88-vdW against rev-vdW-DF2": {"on_each_member's_sign": {"agree": 3, "disagree": 0}, "on_each_pair's_order": {"agree": 2, "disagree": 0, "too_close_to_tell": 1}, "mean_difference": 8.33, "mean_absolute_difference_as_percent_of_the_mean_size": 1.7, "mean_absolute_difference_in_changes_between_members_as_percent_of_their_mean_size": 33.3}, "RPBE against rev-vdW-DF2": {"on_each_member's_sign": {"agree": 3, "disagree": 0}, "on_each_pair's_order": {"agree": 0, "disagree": 0, "too_close_to_tell": 3}, "mean_difference": -50.0, "mean_absolute_difference_as_percent_of_the_mean_size": 10.4, "mean_absolute_difference_in_changes_between_members_as_percent_of_their_mean_size": 100.0}}}, {"quantity": "the lowest temperature at which the precursor by itself goes on depositing its metal, or a carbide, nitride, oxide or phosphide of it, in K", "methods_and_checks": ["Our own mean-field simulations of thermal ALD on one face of the film, every 25 °C from 50 to 650 °C, with rate constants from plane-wave DFT: rev-vdW-DF2's structures and vibrations, and each functional's single points. Doses are 10 Pa of the precursor for 2 s and 100 Pa of each co-reactant for 10 s. optB88-vdW is close kin to rev-vdW-DF2, and RPBE has no dispersion, which can give a molecule a false barrier to landing. The model has only the film's own surface and buries free carbon only where a quantity says so, so it can miss the decomposition that ends a real window. It assumes that by-products never return, so that an uphill cycle can run, that a dose of Si or B limits itself, and that just one layer of a compound film can react in a cycle, and mixes freely. It also assumes that H and a co-reactant's own species don't crowd the precursor's, though in DFT's layers they do. Many windows rest on that, so a note gives rev-vdW-DF2's value with shared crowding where it differs. Each cycle has its own list of steps, whose choice can change a carbon-bearing precursor's growth hundreds of times, and decide whether there is any. A full layer can jam, since a step's products need their whole size in it, which can give a false lack of growth. Growth can be very sensitive to those sizes: making one residue 7% smaller cut one cycle's a hundredfold, and giving fragments that differ only in H their own sizes, in place of one, moved some onsets by over 200 K, in several functionals alike. Growth counts as the film's where it's near its composition, the precursor doesn't go on depositing with its residues, and no one foreign solid stays favoured, with over one atom a nm² of its foreign elements on the face, through all the doses (in unlimited growth, the precursor's) of the last cycle, or of most of the last ones where they swing. One usually is after some dose, so a real film may be impure. Growth doesn't count as self-limited where a longer dose of the precursor, or of a co-reactant with Al or Zn, was found to raise the deposit steeply, to several layers. All four functionals put every checked deposition from a halide, a carbonyl or RuO4 too far uphill, by about half of its enthalpy's mean size, so a lack of growth, or etching, may be false even where they agree. This model missed our pass mark against published processes (70% of each outcome right, and temperatures within 50 K, better than guessing their median and 75% in order). So did an earlier version, whose cases guided its changes. It ran at its own doses, on flat faces, and is fitted to no case, but wasn't built blind to any. Growth counted, self-limited or not, at any temperature that the paper tried, unless one foreign solid stayed favoured. The figures are rev-vdW-DF2's. Its new cases are too few for a pass. Of 6 processes that grew the metal, it grew it in 3, but all of those are just old cases with one more dose. In 6 that grew an oxide or a nitride, it grew no metal, but nothing else either. For 7 precursors, its temperatures of decomposition were a mean 219 K from the published ones (42% of the absolute temperature; +162 K with its sign), or 120 K (23%; +40 K) if their carbon can become graphite, against 85 K for guessing their median. Many of the published ones are only upper bounds, and one is disputed. On the old cases, which are no test of the changes, it grew the metal in 19 of the 24 that did (RPBE in 4, and rev-vdW-DF2 in 2 if every adsorbate crowds every other), and wrongly in 3 of the 11 that didn't. It was off by 78 K (16%; +58 K) in 18 lowest reported temperatures of growth, against 47 K for guessing, and by 267 K (50%; +255 K) in 8 of decomposition, or 126 K (24%; +37 K) with graphite, against 86 K. Temperatures outside 50 to 650 °C count as those ends, and without graphite 9 of the 15 precursors didn't decompose below 650 °C. Most of the processes that grew the metal burn the ligands of Ru, Rh or Ir, and none confirms the model's growth from a chloride, or of a silicide or an aluminide. The model also missed our pass mark on published processes for Co, Cu, Ni, Pt, W and four nitrides, with no silicide or aluminide among them. They were listed beforehand, but the model was then changed after runs on closely related cycles, and a few weren't calculated. In rev-vdW-DF2 it grew the metal in 13 of 15 that did (7 if every adsorbate crowds every other, and 4 in RPBE), though two of those were only a Cu precursor's own decomposition. The count stayed at 13 until more of nitrogen's steps were added, which made it 14, but that came after these results had been seen, so the gain is no test. It grew the metal in just 2 of 12 more that had been set aside as poorer tests. It grew a conducting nitride in 2 of 10 that did, and only from 450 °C. Of 28 that gave an oxide, another nitride or nothing, it wrongly grew the conductor in 11 (4 with that crowding), and nothing in 14. With O₂ or O₃ as the only co-reactant, all 12 processes of Co, Cu, Ni and W really gave oxides, but it gave the metal in 7. It was off by a mean 122 K (23% of the absolute temperature; +89 K with its sign) in 11 lowest reported temperatures of growth, most of all on the nitrides, against 79 K for guessing their median. In 11 temperatures of decomposition, many only bounds and none on Cu or Ni, it was off by 264 K (51%; +264 K), or 135 K (26%; +84 K) with graphite, against 66 K. Those figures count as 650 °C the 2 that didn't grow below that, and the 7 that didn't decompose (1 with graphite)."], "members": [{"member": "Rh(100)", "note": "The precursor's carbon has no sink in the model's main runs, so any that stays shuts the face, and limits the growth by assumption. A lack of deposition by the precursor alone, or a window's upper end, is therefore no sign that it's stable. In the other limit, if its carbon can also become graphite with no barrier, which may be too easy, the precursor alone first goes on depositing at 200 °C in rev-vdW-DF2. Only bare C atoms and chains become graphite, so any other fragments can jam the face, and delay that by over 100 K. RhCl3 (which is assumed to be as volatile as RhI3) leaves as fast as its vapour pressure in the model allows at 475 to 575 °C in rev-vdW-DF2; 550 to 650 °C in r²SCAN+rVV10; 525 to 650 °C in optB88-vdW. That rate is an upper bound, and the pressure can be several powers of ten off, so any etching, onset or end of growth there is unsure.", "rev-vdW-DF2": 473.0, "r²SCAN+rVV10": 548.0, "optB88-vdW": 473.0, "RPBE": 448.0}, {"member": "Rh(111)", "note": "The precursor's carbon has no sink in the model's main runs, so any that stays shuts the face, and limits the growth by assumption. A lack of deposition by the precursor alone, or a window's upper end, is therefore no sign that it's stable. In the other limit, if its carbon can also become graphite with no barrier, which may be too easy, the precursor alone first goes on depositing at 250 °C in rev-vdW-DF2. Only bare C atoms and chains become graphite, so any other fragments can jam the face, and delay that by over 100 K. RhCl3 (which is assumed to be as volatile as RhI3) leaves as fast as its vapour pressure in the model allows at 475 to 650 °C in rev-vdW-DF2; 550 to 650 °C in r²SCAN+rVV10; 525 to 650 °C in optB88-vdW. That rate is an upper bound, and the pressure can be several powers of ten off, so any etching, onset or end of growth there is unsure.", "rev-vdW-DF2": 523.0, "r²SCAN+rVV10": 573.0, "optB88-vdW": 523.0, "RPBE": 423.0}, {"member": "Rh(211)", "note": "In the model all sites are alike, and each fragment and top has the best place that was found, so on this face every site can act as the step's edge, and the terraces have no paths of their own. The precursor's carbon has no sink in the model's main runs, so any that stays shuts the face, and limits the growth by assumption. A lack of deposition by the precursor alone, or a window's upper end, is therefore no sign that it's stable. In the other limit, if its carbon can also become graphite with no barrier, which may be too easy, the precursor alone first goes on depositing at 175 °C in rev-vdW-DF2. Only bare C atoms and chains become graphite, so any other fragments can jam the face, and delay that by over 100 K. RhCl3 (which is assumed to be as volatile as RhI3) leaves as fast as its vapour pressure in the model allows at 475 to 575 °C in rev-vdW-DF2; 550 to 650 °C in r²SCAN+rVV10; 525 to 650 °C in optB88-vdW. That rate is an upper bound, and the pressure can be several powers of ten off, so any etching, onset or end of growth there is unsure.", "rev-vdW-DF2": 448.0, "r²SCAN+rVV10": 498.0, "optB88-vdW": 473.0, "RPBE": 423.0}], "agreement": {"margin": 25.0, "all methods but RPBE": {"on_each_member's_sign": {"agree": 3, "disagree": 0}, "on_each_pair's_order": {"agree": 1, "disagree": 0, "too_close_to_tell": 2}}, "all methods": {"on_each_member's_sign": {"agree": 3, "disagree": 0}, "on_each_pair's_order": {"agree": 0, "disagree": 0, "too_close_to_tell": 3}}, "r²SCAN+rVV10 against rev-vdW-DF2": {"on_each_member's_sign": {"agree": 3, "disagree": 0}, "on_each_pair's_order": {"agree": 1, "disagree": 0, "too_close_to_tell": 2}, "mean_difference": 58.3, "mean_absolute_difference_as_percent_of_the_mean_size": 12.1, "mean_absolute_difference_in_changes_between_members_as_percent_of_their_mean_size": 33.3}, "optB88-vdW against rev-vdW-DF2": {"on_each_member's_sign": {"agree": 3, "disagree": 0}, "on_each_pair's_order": {"agree": 2, "disagree": 0, "too_close_to_tell": 1}, "mean_difference": 8.33, "mean_absolute_difference_as_percent_of_the_mean_size": 1.7, "mean_absolute_difference_in_changes_between_members_as_percent_of_their_mean_size": 33.3}, "RPBE against rev-vdW-DF2": {"on_each_member's_sign": {"agree": 3, "disagree": 0}, "on_each_pair's_order": {"agree": 0, "disagree": 0, "too_close_to_tell": 3}, "mean_difference": -50.0, "mean_absolute_difference_as_percent_of_the_mean_size": 10.4, "mean_absolute_difference_in_changes_between_members_as_percent_of_their_mean_size": 100.0}}}, {"quantity": "the lowest temperature at which the precursor by itself goes on depositing if its carbon can also become graphite with no barrier, in K", "methods_and_checks": ["Our own mean-field simulations of thermal ALD on one face of the film, every 25 °C from 50 to 650 °C, with rate constants from plane-wave DFT: rev-vdW-DF2's structures and vibrations, and each functional's single points. Doses are 10 Pa of the precursor for 2 s and 100 Pa of each co-reactant for 10 s. optB88-vdW is close kin to rev-vdW-DF2, and RPBE has no dispersion, which can give a molecule a false barrier to landing. The model has only the film's own surface and buries free carbon only where a quantity says so, so it can miss the decomposition that ends a real window. It assumes that by-products never return, so that an uphill cycle can run, that a dose of Si or B limits itself, and that just one layer of a compound film can react in a cycle, and mixes freely. It also assumes that H and a co-reactant's own species don't crowd the precursor's, though in DFT's layers they do. Many windows rest on that, so a note gives rev-vdW-DF2's value with shared crowding where it differs. Each cycle has its own list of steps, whose choice can change a carbon-bearing precursor's growth hundreds of times, and decide whether there is any. A full layer can jam, since a step's products need their whole size in it, which can give a false lack of growth. Growth can be very sensitive to those sizes: making one residue 7% smaller cut one cycle's a hundredfold, and giving fragments that differ only in H their own sizes, in place of one, moved some onsets by over 200 K, in several functionals alike. Growth counts as the film's where it's near its composition, the precursor doesn't go on depositing with its residues, and no one foreign solid stays favoured, with over one atom a nm² of its foreign elements on the face, through all the doses (in unlimited growth, the precursor's) of the last cycle, or of most of the last ones where they swing. One usually is after some dose, so a real film may be impure. Growth doesn't count as self-limited where a longer dose of the precursor, or of a co-reactant with Al or Zn, was found to raise the deposit steeply, to several layers. All four functionals put every checked deposition from a halide, a carbonyl or RuO4 too far uphill, by about half of its enthalpy's mean size, so a lack of growth, or etching, may be false even where they agree. This model missed our pass mark against published processes (70% of each outcome right, and temperatures within 50 K, better than guessing their median and 75% in order). So did an earlier version, whose cases guided its changes. It ran at its own doses, on flat faces, and is fitted to no case, but wasn't built blind to any. Growth counted, self-limited or not, at any temperature that the paper tried, unless one foreign solid stayed favoured. The figures are rev-vdW-DF2's. Its new cases are too few for a pass. Of 6 processes that grew the metal, it grew it in 3, but all of those are just old cases with one more dose. In 6 that grew an oxide or a nitride, it grew no metal, but nothing else either. For 7 precursors, its temperatures of decomposition were a mean 219 K from the published ones (42% of the absolute temperature; +162 K with its sign), or 120 K (23%; +40 K) if their carbon can become graphite, against 85 K for guessing their median. Many of the published ones are only upper bounds, and one is disputed. On the old cases, which are no test of the changes, it grew the metal in 19 of the 24 that did (RPBE in 4, and rev-vdW-DF2 in 2 if every adsorbate crowds every other), and wrongly in 3 of the 11 that didn't. It was off by 78 K (16%; +58 K) in 18 lowest reported temperatures of growth, against 47 K for guessing, and by 267 K (50%; +255 K) in 8 of decomposition, or 126 K (24%; +37 K) with graphite, against 86 K. Temperatures outside 50 to 650 °C count as those ends, and without graphite 9 of the 15 precursors didn't decompose below 650 °C. Most of the processes that grew the metal burn the ligands of Ru, Rh or Ir, and none confirms the model's growth from a chloride, or of a silicide or an aluminide. The model also missed our pass mark on published processes for Co, Cu, Ni, Pt, W and four nitrides, with no silicide or aluminide among them. They were listed beforehand, but the model was then changed after runs on closely related cycles, and a few weren't calculated. In rev-vdW-DF2 it grew the metal in 13 of 15 that did (7 if every adsorbate crowds every other, and 4 in RPBE), though two of those were only a Cu precursor's own decomposition. The count stayed at 13 until more of nitrogen's steps were added, which made it 14, but that came after these results had been seen, so the gain is no test. It grew the metal in just 2 of 12 more that had been set aside as poorer tests. It grew a conducting nitride in 2 of 10 that did, and only from 450 °C. Of 28 that gave an oxide, another nitride or nothing, it wrongly grew the conductor in 11 (4 with that crowding), and nothing in 14. With O₂ or O₃ as the only co-reactant, all 12 processes of Co, Cu, Ni and W really gave oxides, but it gave the metal in 7. It was off by a mean 122 K (23% of the absolute temperature; +89 K with its sign) in 11 lowest reported temperatures of growth, most of all on the nitrides, against 79 K for guessing their median. In 11 temperatures of decomposition, many only bounds and none on Cu or Ni, it was off by 264 K (51%; +264 K), or 135 K (26%; +84 K) with graphite, against 66 K. Those figures count as 650 °C the 2 that didn't grow below that, and the 7 that didn't decompose (1 with graphite)."], "members": [{"member": "Rh(100)", "note": "The precursor's carbon has no sink in the model's main runs, so any that stays shuts the face, and limits the growth by assumption. A lack of deposition by the precursor alone, or a window's upper end, is therefore no sign that it's stable. In the other limit, if its carbon can also become graphite with no barrier, which may be too easy, the precursor alone first goes on depositing at 200 °C in rev-vdW-DF2. Only bare C atoms and chains become graphite, so any other fragments can jam the face, and delay that by over 100 K. RhCl3 (which is assumed to be as volatile as RhI3) leaves as fast as its vapour pressure in the model allows at 475 to 575 °C in rev-vdW-DF2; 550 to 650 °C in r²SCAN+rVV10; 525 to 650 °C in optB88-vdW. That rate is an upper bound, and the pressure can be several powers of ten off, so any etching, onset or end of growth there is unsure.", "rev-vdW-DF2": 473.0, "r²SCAN+rVV10": 548.0, "optB88-vdW": 473.0, "RPBE": 448.0}, {"member": "Rh(111)", "note": "The precursor's carbon has no sink in the model's main runs, so any that stays shuts the face, and limits the growth by assumption. A lack of deposition by the precursor alone, or a window's upper end, is therefore no sign that it's stable. In the other limit, if its carbon can also become graphite with no barrier, which may be too easy, the precursor alone first goes on depositing at 250 °C in rev-vdW-DF2. Only bare C atoms and chains become graphite, so any other fragments can jam the face, and delay that by over 100 K. RhCl3 (which is assumed to be as volatile as RhI3) leaves as fast as its vapour pressure in the model allows at 475 to 650 °C in rev-vdW-DF2; 550 to 650 °C in r²SCAN+rVV10; 525 to 650 °C in optB88-vdW. That rate is an upper bound, and the pressure can be several powers of ten off, so any etching, onset or end of growth there is unsure.", "rev-vdW-DF2": 523.0, "r²SCAN+rVV10": 573.0, "optB88-vdW": 523.0, "RPBE": 423.0}, {"member": "Rh(211)", "note": "In the model all sites are alike, and each fragment and top has the best place that was found, so on this face every site can act as the step's edge, and the terraces have no paths of their own. The precursor's carbon has no sink in the model's main runs, so any that stays shuts the face, and limits the growth by assumption. A lack of deposition by the precursor alone, or a window's upper end, is therefore no sign that it's stable. In the other limit, if its carbon can also become graphite with no barrier, which may be too easy, the precursor alone first goes on depositing at 175 °C in rev-vdW-DF2. Only bare C atoms and chains become graphite, so any other fragments can jam the face, and delay that by over 100 K. RhCl3 (which is assumed to be as volatile as RhI3) leaves as fast as its vapour pressure in the model allows at 475 to 575 °C in rev-vdW-DF2; 550 to 650 °C in r²SCAN+rVV10; 525 to 650 °C in optB88-vdW. That rate is an upper bound, and the pressure can be several powers of ten off, so any etching, onset or end of growth there is unsure.", "rev-vdW-DF2": 448.0, "r²SCAN+rVV10": 498.0, "optB88-vdW": 473.0, "RPBE": 423.0}], "agreement": {"margin": 25.0, "all methods but RPBE": {"on_each_member's_sign": {"agree": 3, "disagree": 0}, "on_each_pair's_order": {"agree": 1, "disagree": 0, "too_close_to_tell": 2}}, "all methods": {"on_each_member's_sign": {"agree": 3, "disagree": 0}, "on_each_pair's_order": {"agree": 0, "disagree": 0, "too_close_to_tell": 3}}, "r²SCAN+rVV10 against rev-vdW-DF2": {"on_each_member's_sign": {"agree": 3, "disagree": 0}, "on_each_pair's_order": {"agree": 1, "disagree": 0, "too_close_to_tell": 2}, "mean_difference": 58.3, "mean_absolute_difference_as_percent_of_the_mean_size": 12.1, "mean_absolute_difference_in_changes_between_members_as_percent_of_their_mean_size": 33.3}, "optB88-vdW against rev-vdW-DF2": {"on_each_member's_sign": {"agree": 3, "disagree": 0}, "on_each_pair's_order": {"agree": 2, "disagree": 0, "too_close_to_tell": 1}, "mean_difference": 8.33, "mean_absolute_difference_as_percent_of_the_mean_size": 1.7, "mean_absolute_difference_in_changes_between_members_as_percent_of_their_mean_size": 33.3}, "RPBE against rev-vdW-DF2": {"on_each_member's_sign": {"agree": 3, "disagree": 0}, "on_each_pair's_order": {"agree": 0, "disagree": 0, "too_close_to_tell": 3}, "mean_difference": -50.0, "mean_absolute_difference_as_percent_of_the_mean_size": 10.4, "mean_absolute_difference_in_changes_between_members_as_percent_of_their_mean_size": 100.0}}}, {"quantity": "the width of the film's window of self-limited growth up to 400 °C, in K (25 for each temperature in it)", "methods_and_checks": ["Our own mean-field simulations of thermal ALD on one face of the film, every 25 °C from 50 to 650 °C, with rate constants from plane-wave DFT: rev-vdW-DF2's structures and vibrations, and each functional's single points. Doses are 10 Pa of the precursor for 2 s and 100 Pa of each co-reactant for 10 s. optB88-vdW is close kin to rev-vdW-DF2, and RPBE has no dispersion, which can give a molecule a false barrier to landing. The model has only the film's own surface and buries free carbon only where a quantity says so, so it can miss the decomposition that ends a real window. It assumes that by-products never return, so that an uphill cycle can run, that a dose of Si or B limits itself, and that just one layer of a compound film can react in a cycle, and mixes freely. It also assumes that H and a co-reactant's own species don't crowd the precursor's, though in DFT's layers they do. Many windows rest on that, so a note gives rev-vdW-DF2's value with shared crowding where it differs. Each cycle has its own list of steps, whose choice can change a carbon-bearing precursor's growth hundreds of times, and decide whether there is any. A full layer can jam, since a step's products need their whole size in it, which can give a false lack of growth. Growth can be very sensitive to those sizes: making one residue 7% smaller cut one cycle's a hundredfold, and giving fragments that differ only in H their own sizes, in place of one, moved some onsets by over 200 K, in several functionals alike. Growth counts as the film's where it's near its composition, the precursor doesn't go on depositing with its residues, and no one foreign solid stays favoured, with over one atom a nm² of its foreign elements on the face, through all the doses (in unlimited growth, the precursor's) of the last cycle, or of most of the last ones where they swing. One usually is after some dose, so a real film may be impure. Growth doesn't count as self-limited where a longer dose of the precursor, or of a co-reactant with Al or Zn, was found to raise the deposit steeply, to several layers. All four functionals put every checked deposition from a halide, a carbonyl or RuO4 too far uphill, by about half of its enthalpy's mean size, so a lack of growth, or etching, may be false even where they agree. This model missed our pass mark against published processes (70% of each outcome right, and temperatures within 50 K, better than guessing their median and 75% in order). So did an earlier version, whose cases guided its changes. It ran at its own doses, on flat faces, and is fitted to no case, but wasn't built blind to any. Growth counted, self-limited or not, at any temperature that the paper tried, unless one foreign solid stayed favoured. The figures are rev-vdW-DF2's. Its new cases are too few for a pass. Of 6 processes that grew the metal, it grew it in 3, but all of those are just old cases with one more dose. In 6 that grew an oxide or a nitride, it grew no metal, but nothing else either. For 7 precursors, its temperatures of decomposition were a mean 219 K from the published ones (42% of the absolute temperature; +162 K with its sign), or 120 K (23%; +40 K) if their carbon can become graphite, against 85 K for guessing their median. Many of the published ones are only upper bounds, and one is disputed. On the old cases, which are no test of the changes, it grew the metal in 19 of the 24 that did (RPBE in 4, and rev-vdW-DF2 in 2 if every adsorbate crowds every other), and wrongly in 3 of the 11 that didn't. It was off by 78 K (16%; +58 K) in 18 lowest reported temperatures of growth, against 47 K for guessing, and by 267 K (50%; +255 K) in 8 of decomposition, or 126 K (24%; +37 K) with graphite, against 86 K. Temperatures outside 50 to 650 °C count as those ends, and without graphite 9 of the 15 precursors didn't decompose below 650 °C. Most of the processes that grew the metal burn the ligands of Ru, Rh or Ir, and none confirms the model's growth from a chloride, or of a silicide or an aluminide. The model also missed our pass mark on published processes for Co, Cu, Ni, Pt, W and four nitrides, with no silicide or aluminide among them. They were listed beforehand, but the model was then changed after runs on closely related cycles, and a few weren't calculated. In rev-vdW-DF2 it grew the metal in 13 of 15 that did (7 if every adsorbate crowds every other, and 4 in RPBE), though two of those were only a Cu precursor's own decomposition. The count stayed at 13 until more of nitrogen's steps were added, which made it 14, but that came after these results had been seen, so the gain is no test. It grew the metal in just 2 of 12 more that had been set aside as poorer tests. It grew a conducting nitride in 2 of 10 that did, and only from 450 °C. Of 28 that gave an oxide, another nitride or nothing, it wrongly grew the conductor in 11 (4 with that crowding), and nothing in 14. With O₂ or O₃ as the only co-reactant, all 12 processes of Co, Cu, Ni and W really gave oxides, but it gave the metal in 7. It was off by a mean 122 K (23% of the absolute temperature; +89 K with its sign) in 11 lowest reported temperatures of growth, most of all on the nitrides, against 79 K for guessing their median. In 11 temperatures of decomposition, many only bounds and none on Cu or Ni, it was off by 264 K (51%; +264 K), or 135 K (26%; +84 K) with graphite, against 66 K. Those figures count as 650 °C the 2 that didn't grow below that, and the 7 that didn't decompose (1 with graphite)."], "members": [{"member": "Rh(100)", "note": "The precursor's carbon has no sink in the model's main runs, so any that stays shuts the face, and limits the growth by assumption. A lack of deposition by the precursor alone, or a window's upper end, is therefore no sign that it's stable. In the other limit, if its carbon can also become graphite with no barrier, which may be too easy, the precursor alone first goes on depositing at 200 °C in rev-vdW-DF2. Only bare C atoms and chains become graphite, so any other fragments can jam the face, and delay that by over 100 K. RhCl3 (which is assumed to be as volatile as RhI3) leaves as fast as its vapour pressure in the model allows at 475 to 575 °C in rev-vdW-DF2; 550 to 650 °C in r²SCAN+rVV10; 525 to 650 °C in optB88-vdW. That rate is an upper bound, and the pressure can be several powers of ten off, so any etching, onset or end of growth there is unsure.", "rev-vdW-DF2": 0.0, "r²SCAN+rVV10": 0.0, "optB88-vdW": 0.0, "RPBE": 0.0}, {"member": "Rh(111)", "note": "The precursor's carbon has no sink in the model's main runs, so any that stays shuts the face, and limits the growth by assumption. A lack of deposition by the precursor alone, or a window's upper end, is therefore no sign that it's stable. In the other limit, if its carbon can also become graphite with no barrier, which may be too easy, the precursor alone first goes on depositing at 250 °C in rev-vdW-DF2. Only bare C atoms and chains become graphite, so any other fragments can jam the face, and delay that by over 100 K. RhCl3 (which is assumed to be as volatile as RhI3) leaves as fast as its vapour pressure in the model allows at 475 to 650 °C in rev-vdW-DF2; 550 to 650 °C in r²SCAN+rVV10; 525 to 650 °C in optB88-vdW. That rate is an upper bound, and the pressure can be several powers of ten off, so any etching, onset or end of growth there is unsure. At 250 °C in rev-vdW-DF2; 300 to 325 °C in r²SCAN+rVV10; 250 to 275 °C in optB88-vdW the face grows under a layer of RhCl3*, whose volatility is assumed and whose size is rough, so that growth may be false.", "rev-vdW-DF2": 0.0, "r²SCAN+rVV10": 0.0, "optB88-vdW": 0.0, "RPBE": 0.0}, {"member": "Rh(211)", "note": "In the model all sites are alike, and each fragment and top has the best place that was found, so on this face every site can act as the step's edge, and the terraces have no paths of their own. The precursor's carbon has no sink in the model's main runs, so any that stays shuts the face, and limits the growth by assumption. A lack of deposition by the precursor alone, or a window's upper end, is therefore no sign that it's stable. In the other limit, if its carbon can also become graphite with no barrier, which may be too easy, the precursor alone first goes on depositing at 175 °C in rev-vdW-DF2. Only bare C atoms and chains become graphite, so any other fragments can jam the face, and delay that by over 100 K. RhCl3 (which is assumed to be as volatile as RhI3) leaves as fast as its vapour pressure in the model allows at 475 to 575 °C in rev-vdW-DF2; 550 to 650 °C in r²SCAN+rVV10; 525 to 650 °C in optB88-vdW. That rate is an upper bound, and the pressure can be several powers of ten off, so any etching, onset or end of growth there is unsure. At 175 to 300 °C in rev-vdW-DF2; 225 to 300 °C in r²SCAN+rVV10; 200 to 300 °C in optB88-vdW; 150 to 350 °C in RPBE the face grows under a layer of RhCl3*, whose volatility is assumed and whose size is rough, so that growth may be false.", "rev-vdW-DF2": 0.0, "r²SCAN+rVV10": 0.0, "optB88-vdW": 0.0, "RPBE": 0.0}], "agreement": {"margin": 25.0, "all methods but RPBE": {"on_each_member's_sign": {"agree": 0, "disagree": 0, "too_close_to_tell": 3}, "on_each_pair's_order": {"agree": 0, "disagree": 0, "too_close_to_tell": 3}}, "all methods": {"on_each_member's_sign": {"agree": 0, "disagree": 0, "too_close_to_tell": 3}, "on_each_pair's_order": {"agree": 0, "disagree": 0, "too_close_to_tell": 3}}, "r²SCAN+rVV10 against rev-vdW-DF2": {"on_each_member's_sign": {"agree": 0, "disagree": 0, "too_close_to_tell": 3}, "on_each_pair's_order": {"agree": 0, "disagree": 0, "too_close_to_tell": 3}, "mean_difference": 0.0, "mean_absolute_difference_as_percent_of_the_mean_size": null, "mean_absolute_difference_in_changes_between_members_as_percent_of_their_mean_size": null}, "optB88-vdW against rev-vdW-DF2": {"on_each_member's_sign": {"agree": 0, "disagree": 0, "too_close_to_tell": 3}, "on_each_pair's_order": {"agree": 0, "disagree": 0, "too_close_to_tell": 3}, "mean_difference": 0.0, "mean_absolute_difference_as_percent_of_the_mean_size": null, "mean_absolute_difference_in_changes_between_members_as_percent_of_their_mean_size": null}, "RPBE against rev-vdW-DF2": {"on_each_member's_sign": {"agree": 0, "disagree": 0, "too_close_to_tell": 3}, "on_each_pair's_order": {"agree": 0, "disagree": 0, "too_close_to_tell": 3}, "mean_difference": 0.0, "mean_absolute_difference_as_percent_of_the_mean_size": null, "mean_absolute_difference_in_changes_between_members_as_percent_of_their_mean_size": null}}}]}